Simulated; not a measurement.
{"reaction": "Pt(CH3)3Cp + AlH3 → PtH(CH3)2Cp + AlH2(CH3)", "what": "Exchange of ligands in the gas: CH3 on Pt changes places with H on the Al of AlH3.", "abbreviations": {"Cp": "cyclopentadienyl, C5H5"}, "about": "One reaction of two uncharged molecules in the gas. The first is a precursor for atomic layer or chemical vapour deposition, a fragment of one or the product of its earlier exchanges, and the other a co-reactant, etchant, by-product or radical that it may meet. Such reactions run where doses overlap, and are only analogues of those on a surface. The reaction was listed by rule, so the same pair may react faster in another way, and its molecules may never have been made. Each is taken as a monomer, though some, such as BH3 and many of Al's, dimerise. Formulas show which atoms are joined, and no multiple bonds.", "method": {"program": "PySCF 2.15.1, in Gaussian basis sets with density fitting. Elements beyond Kr have scalar-relativistic core potentials, and lighter ones no relativity.", "search": "The learned potential OrbMol-v2 searched each molecule's shapes, conformers and spins. It sought the path from random guesses with the bonds half made, and by drawing the free molecules together, and followed each saddle down on both sides. Isomers of one complex are taken to interconvert freely.", "structures": "The lowest few forms of each molecule and the lowest path's saddles were relaxed in ωB97X-D3(BJ), in def2-TZVP with def2-SVP on C and H. So were that path's intermediates, and the reactants' complex and the deepest one where the potential binds them by over 34 kJ/mol, in one whole spin. That functional also gave the harmonic vibrations (by finite differences), the dipoles, the Mayer bond orders and the Hirshfeld charges, whose free atoms are spherical, spin-restricted Hartree–Fock ones.", "energies": "Single points on those structures in def2-TZVPD, with no counterpoise correction. ωB97M-V is the main method, and each molecule has the spin that is lowest in it. Open shells are unrestricted, and so is a singlet saddle, pair's complex or molecule with a partly filled d shell, where ωB97X-D3(BJ) finds that lower. Those states were tested for stability only in that functional, from which the others start. The d⁰ molecules of Cr, Ru and Os were tested too, unless a doubt says otherwise, but are taken as open shells only where all four functionals prefer that by 8 kJ/mol or more, since exact exchange favours it. Other singlet molecules are restricted and untested. r²SCAN has no exact exchange, and usually puts barriers too low. Spin–orbit coupling is left out, but for the levels of free O, OH and halogen atoms, which are from separate first-order PBE0 runs in our DFT code.", "thermal_terms": "Ideal gases at 1 bar, of rigid rotors with unscaled harmonic vibrations, each in one conformer. The entropy of modes under about 100 cm⁻¹ is damped by Grimme's formula. All the methods share these terms.", "rates": "Transition-state theory from the free reactants over each saddle, with Eckart's tunnelling. That is in series with their meeting, as hard spheres 5 Å across, and with the products' parting, by detailed balance with such a meeting (or for a single product, with its falling apart at kT/h). They're forward rates, in the limit of high pressure, with any complex in a steady state. An error of 10 kJ/mol changes one eightfold at 300 °C. The shared entropies' error can be tenfold too, and isn't in the spread."}, "known_errors": ["Against measurements on small molecules, ωB97M-V missed three of our five marks. Its reaction enthalpies are off by 7 kJ/mol on average (8%) in 27 cases with no transition metal, which passed, and by 20 (24%) in 14 with one, which missed. Its 16 rates of abstraction are off threefold on average, which passed. Its 12 other rates are off twentyfold, and their changes between like cases by 106%, which missed. The worst are its only two of transition metals: Ti(NMe2)4 with NH3 is ten million times too slow, for no known reason, and Fe(CO)4 with H2, which changes spin, 20,000 times too fast. Its 20 activation energies are off by 7 kJ/mol (42%), which missed. In that order CCSD(T), which lacks that Ti case, is off by 6%, 16%, elevenfold, eightfold and 21%. Four more cases have no calculated rate. Nearly all the rates are of silanes and germanes, and none is of Mo, W, Ru, Rh or Ir, nor of an exchange between centres, a silylation, an addition to an oxo or a transfer of O.", "In 47 random cases with a rate, most of them small, a separate search from other random starts gave one over ten times higher in 1 (2%), by 300,000 times, and over ten times lower in 2.", "DFT refines only the potential's lowest saddle for a stage, unless that fails. "], "molecules": {"Pt(CH3)3Cp": {"spin": "singlet", "reacting_bonds": ["Pt–C 2.05 Å, order 0.94"], "charges_e": ["Pt +0.49"], "dipole_D": 1.34, "symmetry_number": 1}, "AlH3": {"spin": "singlet", "reacting_bonds": ["Al–H 1.59 Å, order 0.95"], "charges_e": ["Al +0.49"], "dipole_D": 0.0, "symmetry_number": 6}, "PtH(CH3)2Cp": {"spin": "singlet", "reacting_bonds": ["Pt–H 1.54 Å, order 0.86"], "charges_e": ["Pt +0.42"], "dipole_D": 1.45, "symmetry_number": 1}, "AlH2(CH3)": {"spin": "singlet", "reacting_bonds": ["Al–C 1.95 Å, order 1.07"], "charges_e": ["Al +0.52"], "dipole_D": 0.82, "symmetry_number": 2}}, "reaction_enthalpy_at_298_K_kJ_mol": {"ωB97M-V": -60.1, "PW6B95-D3(BJ)": -57.6, "PBE0-D3(BJ)": -60.1, "r²SCAN-D4": -59.8, "range": "2.5 kJ/mol, 4% of their mean size", "signs": "agree"}, "of_which_zero_point_kJ_mol": 3.0, "reaction_entropy_at_298_K_J_mol_K": 27.4, "ωB97M-V_reaction_free_energy_at_1_bar_kJ_mol": {"100 °C": -70.4, "200 °C": -73.2, "300 °C": -75.9, "400 °C": -78.7}, "paths": [{"whole_spin": "singlet", "tries": 192, "path": "The lowest found. A lower one may exist.", "stages": [{"imaginary_mode_cm-1": "328i", "enthalpy_over_the_free_reactants_at_298_K_kJ_mol": {"ωB97M-V": 35.9, "PW6B95-D3(BJ)": 24.1, "PBE0-D3(BJ)": 25.7, "r²SCAN-D4": 21.4, "range": "14.5 kJ/mol, 54% of their mean size", "signs": "agree"}, "of_which_zero_point_kJ_mol": 11.4, "entropy_at_298_K_J_mol_K": -175.8, "parting": ["Pt–C 2.11 Å, order 0.79", "Al–H 1.59 Å, order 0.80"], "forming": ["Pt–H 2.39 Å, order 0.12", "Al–C 2.37 Å, order 0.31"], "other_bonds_between_the_two": ["Pt–Al 2.85 Å, order 0.20"], "charge_on_the_first_reactants_atoms_e": 0.23, "structure_Å": "Pt 0.00 0.00 0.00; C 0.65 1.43 1.33; H 1.74 1.53 1.33; H 0.31 1.16 2.34; H 0.20 2.40 1.05; C 0.59 1.36 -1.39; H 1.50 1.88 -1.06; H 0.79 0.84 -2.34; H -0.22 2.10 -1.53; C 1.96 -0.75 -0.18; H 1.97 -1.74 -0.64; H 2.68 -0.75 0.67; H 2.47 -0.05 -0.86; C -1.96 -1.88 0.20; H -1.87 -2.82 0.74; C -2.45 -0.69 0.71; H -2.83 -0.52 1.72; C -2.23 0.36 -0.28; H -2.62 1.37 -0.23; C -1.75 -0.29 -1.47; H -1.57 0.18 -2.43; C -1.44 -1.63 -1.13; H -1.02 -2.37 -1.81; Al 1.34 -1.57 1.96; H -0.18 -1.13 2.10; H 1.61 -3.08 1.57; H 2.35 -0.81 2.93"}, {"imaginary_mode_cm-1": "129i", "enthalpy_over_the_free_reactants_at_298_K_kJ_mol": {"ωB97M-V": -14.8, "PW6B95-D3(BJ)": -28.1, "PBE0-D3(BJ)": -33.1, "r²SCAN-D4": -43.3, "range": "28.5 kJ/mol, 96% of their mean size", "signs": "agree"}, "of_which_zero_point_kJ_mol": 11.8, "entropy_at_298_K_J_mol_K": -170.3, "parting": ["Pt–C 2.76 Å, order 0.17", "Al–H 1.85 Å, order 0.26"], "forming": ["Pt–H 1.61 Å, order 0.59", "Al–C 2.00 Å, order 0.92"], "other_bonds_between_the_two": ["Pt–Al 2.66 Å, order 0.31"], "charge_on_the_first_reactants_atoms_e": 0.13, "structure_Å": "Pt 0.00 0.00 0.00; C 2.02 -0.34 -0.04; H 2.52 0.58 0.28; H 2.38 -0.63 -1.04; H 2.23 -1.16 0.66; C -0.14 -2.42 1.33; H 0.66 -3.18 1.37; H -1.00 -2.74 1.94; H 0.27 -1.55 1.86; C 0.33 1.41 -1.43; H 0.56 2.37 -0.94; H 1.16 1.11 -2.07; H -0.59 1.51 -2.03; C -1.77 0.01 2.51; H -2.16 -0.79 3.14; C -2.36 0.45 1.27; H -3.29 0.09 0.83; C -1.56 1.49 0.75; H -1.83 2.15 -0.08; C -0.36 1.57 1.55; H 0.35 2.40 1.54; C -0.58 0.69 2.69; H 0.13 0.54 3.50; Al -0.73 -2.49 -0.58; H -2.29 -2.40 -0.90; H 0.17 -3.42 -1.52; H 0.06 -0.97 -1.28"}], "lowest_complexes_found": [{"what": "the products' complex", "enthalpy_over_the_free_reactants_at_298_K_kJ_mol": {"ωB97M-V": -107.5, "PBE0-D3(BJ)": -113.1, "r²SCAN-D4": -111.4, "range": "5.6 kJ/mol, 5% of their mean size", "signs": "agree"}, "entropy_at_298_K_J_mol_K": -153.1, "parting": ["Pt–C 3.94 Å, order 0.00", "Al–H 2.06 Å, order 0.17"], "forming": ["Pt–H 1.56 Å, order 0.70", "Al–C 1.97 Å, order 1.06"], "other_bonds_between_the_two": ["Pt–Al 2.83 Å, order 0.24"], "charge_on_the_first_reactants_atoms_e": 0.13}, {"what": "the reactants' complex", "enthalpy_over_the_free_reactants_at_298_K_kJ_mol": {"ωB97M-V": -65.6, "PW6B95-D3(BJ)": -73.5, "PBE0-D3(BJ)": -83.4, "r²SCAN-D4": -91.5, "range": "25.9 kJ/mol, 33% of their mean size", "signs": "agree"}, "entropy_at_298_K_J_mol_K": -168.7, "parting": ["Pt–C 2.04 Å, order 0.97", "Al–H 1.70 Å, order 0.47"], "forming": ["Pt–H 1.72 Å, order 0.44", "Al–C 3.34 Å, order 0.00"], "other_bonds_between_the_two": ["Pt–Al 2.81 Å, order 0.24", "C–Al 2.12 Å, order 0.54"], "charge_on_the_first_reactants_atoms_e": 0.18}, {"what": "an intermediate with both the old and the new bonds", "enthalpy_over_the_free_reactants_at_298_K_kJ_mol": {"ωB97M-V": -18.9, "PW6B95-D3(BJ)": -24.6, "PBE0-D3(BJ)": -37.4, "r²SCAN-D4": -46.3, "range": "27.4 kJ/mol, 86% of their mean size", "signs": "agree"}, "entropy_at_298_K_J_mol_K": -155.5, "parting": ["Pt–C 2.30 Å, order 0.41", "Al–H 1.80 Å, order 0.36"], "forming": ["Pt–H 1.68 Å, order 0.50", "Al–C 2.10 Å, order 0.65"], "other_bonds_between_the_two": ["Pt–Al 2.51 Å, order 0.41", "H–Al 2.00 Å, order 0.15"], "charge_on_the_first_reactants_atoms_e": 0.12}]}], "rates": {"°C": [100, 200, 300, 400], "log10_rate_constant_cm3_per_molecule_and_s": {"ωB97M-V": [-20.6, -19.3, -18.4, -17.7], "PW6B95-D3(BJ)": [-18.9, -18.0, -17.3, -16.8], "PBE0-D3(BJ)": [-19.1, -18.1, -17.5, -16.9], "r²SCAN-D4": [-18.5, -17.7, -17.1, -16.6], "range": [2.1, 1.6, 1.3, 1.1]}, "ωB97M-V_log10_chance_per_collision": [-11.2, -9.9, -9.1, -8.5], "ωB97M-V_limited_at_300_°C_by": "a saddle", "ωB97M-V_tunnelling_factor_at_the_highest_saddle": [1.1, 1.0, 1.0, 1.0]}, "notes_on_the_results": {"doubts": ["A complex didn't converge in PW6B95-D3(BJ)."]}, "run_times": ["search over shapes, conformers and spins, with the learned potential OrbMol-v2, 4 runs (4 to 23 atoms): 13 to 211 s each on 4 vCPUs (AMD EPYC, Intel Xeon).", "ωB97X-D3(BJ) relaxations and vibrations, and single points in four functionals, in PySCF, 2 runs (20 to 23 atoms): 1,260 to 1,538 s each on 8 vCPUs (AMD EPYC).", "ωB97X-D3(BJ) relaxations and vibrations, and single points in four functionals, in PySCF, 2 runs (4 to 7 atoms): 15 to 45 s each on 4 vCPUs (AMD EPYC).", "search for a reaction's path, with the learned potential OrbMol-v2, 2 runs (27 atoms): 1,939 to 2,258 s each on 16 vCPUs (AMD EPYC).", "ωB97X-D3(BJ) saddle search and vibrations, and single points in four functionals, in PySCF, 2 runs (27 atoms): 2,978 to 3,651 s each on 8 vCPUs (AMD EPYC).", "ωB97X-D3(BJ) relaxation of a complex, its vibrations, and single points in four functionals, in PySCF, 3 runs (27 atoms): 2,821 to 8,456 s each on 8 vCPUs (AMD EPYC)."]}